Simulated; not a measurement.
{"series": "Ordered monolayers: R = 11-hydroxyundecyl; bare Ni(111); 3.85 molecules per nm²", "what_changes": "the head", "about": "These values are gathered from the members' own records, and the series may have further members that aren't given here. A pair of members is compared in the methods that have both. The methods disagree on it if two put it in opposite orders, each by more than any stated margin, and it's otherwise too close to tell if one is within that margin. Signs are counted likewise. A percentage is null where the mean size is within the margin. Agreement between methods doesn't show that they're right.", "quantities": [{"quantity": "the energy of the equation, per molecule, in eV", "methods_and_checks": ["Plane-wave PAW DFT in VASP 6.6.1, at 0 K with no vibrations. rev-vdW-DF2 relaxed the structures, and r²SCAN+rVV10, optB88-vdW and BEEF-vdW are single points on those. These calculations missed our marks against measured monolayers, as their changes of work function are off by 69 to 87%, mostly too negative, and their energies are unchecked. A second, harder search of 55 random layers found a packing over 0.1 eV lower for 3 of them, by up to 0.3 eV (16%). It moved their changes of work function, which depend strongly on the packing, by about 0.14 eV (12%) on average, and by up to 1.6 eV."], "members": [{"member": "R–COOH → RCOO* + ½ H₂", "rev-vdW-DF2": -1.81, "r²SCAN+rVV10": -2.15, "optB88-vdW": -2.31, "BEEF-vdW": -1.44}, {"member": "R–PO(OH)₂ → RPO₃H* + ½ H₂", "rev-vdW-DF2": -2.29, "r²SCAN+rVV10": -2.83, "optB88-vdW": -2.82, "BEEF-vdW": -1.42}, {"member": "R–SH → RS* + ½ H₂", "rev-vdW-DF2": -2.61, "r²SCAN+rVV10": -2.82, "optB88-vdW": -2.96, "BEEF-vdW": -1.73}], "agreement": {"margin": 0.1, "all methods": {"on_each_member's_sign": {"agree": 3, "disagree": 0}, "on_each_pair's_order": {"agree": 1, "disagree": 0, "too_close_to_tell": 2}}, "r²SCAN+rVV10 against rev-vdW-DF2": {"on_each_member's_sign": {"agree": 3, "disagree": 0}, "on_each_pair's_order": {"agree": 2, "disagree": 0, "too_close_to_tell": 1}, "mean_difference": -0.363, "mean_absolute_difference_as_percent_of_the_mean_size": 16.2, "mean_absolute_difference_in_changes_between_members_as_percent_of_their_mean_size": 41.3}, "optB88-vdW against rev-vdW-DF2": {"on_each_member's_sign": {"agree": 3, "disagree": 0}, "on_each_pair's_order": {"agree": 3, "disagree": 0}, "mean_difference": -0.46, "mean_absolute_difference_as_percent_of_the_mean_size": 20.6, "mean_absolute_difference_in_changes_between_members_as_percent_of_their_mean_size": 22.5}, "BEEF-vdW against rev-vdW-DF2": {"on_each_member's_sign": {"agree": 3, "disagree": 0}, "on_each_pair's_order": {"agree": 2, "disagree": 0, "too_close_to_tell": 1}, "mean_difference": 0.707, "mean_absolute_difference_as_percent_of_the_mean_size": 31.6, "mean_absolute_difference_in_changes_between_members_as_percent_of_their_mean_size": 63.7}}}, {"quantity": "the change of work function, in eV", "methods_and_checks": ["Plane-wave PAW DFT in VASP 6.6.1, at 0 K with no vibrations. rev-vdW-DF2 relaxed the structures, and r²SCAN+rVV10, optB88-vdW and BEEF-vdW are single points on those. These calculations missed our marks against measured monolayers, as their changes of work function are off by 69 to 87%, mostly too negative, and their energies are unchecked. A second, harder search of 55 random layers found a packing over 0.1 eV lower for 3 of them, by up to 0.3 eV (16%). It moved their changes of work function, which depend strongly on the packing, by about 0.14 eV (12%) on average, and by up to 1.6 eV."], "members": [{"member": "R–COOH → RCOO* + ½ H₂", "rev-vdW-DF2": -0.82, "r²SCAN+rVV10": -0.72, "optB88-vdW": -0.76, "BEEF-vdW": -0.65}, {"member": "R–PO(OH)₂ → RPO₃H* + ½ H₂", "rev-vdW-DF2": -1.66, "r²SCAN+rVV10": -1.65, "optB88-vdW": -1.62, "BEEF-vdW": -1.5}, {"member": "R–SH → RS* + ½ H₂", "rev-vdW-DF2": -1.54, "r²SCAN+rVV10": -1.44, "optB88-vdW": -1.51, "BEEF-vdW": -1.35}], "agreement": {"margin": 0.3, "all methods": {"on_each_member's_sign": {"agree": 3, "disagree": 0}, "on_each_pair's_order": {"agree": 2, "disagree": 0, "too_close_to_tell": 1}}, "r²SCAN+rVV10 against rev-vdW-DF2": {"on_each_member's_sign": {"agree": 3, "disagree": 0}, "on_each_pair's_order": {"agree": 2, "disagree": 0, "too_close_to_tell": 1}, "mean_difference": 0.07, "mean_absolute_difference_as_percent_of_the_mean_size": 5.2, "mean_absolute_difference_in_changes_between_members_as_percent_of_their_mean_size": 10.7}, "optB88-vdW against rev-vdW-DF2": {"on_each_member's_sign": {"agree": 3, "disagree": 0}, "on_each_pair's_order": {"agree": 2, "disagree": 0, "too_close_to_tell": 1}, "mean_difference": 0.0433, "mean_absolute_difference_as_percent_of_the_mean_size": 3.2, "mean_absolute_difference_in_changes_between_members_as_percent_of_their_mean_size": 3.6}, "BEEF-vdW against rev-vdW-DF2": {"on_each_member's_sign": {"agree": 3, "disagree": 0}, "on_each_pair's_order": {"agree": 2, "disagree": 0, "too_close_to_tell": 1}, "mean_difference": 0.173, "mean_absolute_difference_as_percent_of_the_mean_size": 12.9, "mean_absolute_difference_in_changes_between_members_as_percent_of_their_mean_size": 3.6}}}]}